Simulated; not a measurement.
{"property": "how strain changes a point defect's energies", "host": "rutile SnO2", "formula": "SnO2", "defect": "Nb on a site of Sn", "symbol": "Nb_Sn", "method": "Plane-wave PAW DFT, in a supercell of 120 sites with one k-point away from Γ, Gaussian smearing of 0.01 eV and no symmetry, at 0 K and without vibrations, dispersion or spin–orbit coupling. Each charge starts from its own lowest site, structure and spin, which a search of many sites, rebonded shapes and random moves had found in r²SCAN and HSE06, without strain and with an older build. HSE06 relaxed the atoms to 0.005 eV/Å without strain, and to 0.01 at each strain of the series. DD-r²SCAN and r²SCAN each moved the atoms again, without strain. Each method has its own lattice and elastic constants, and its cutoff's middle is 510 eV in HSE06, 570 eV in DD-r²SCAN and 570 eV in r²SCAN. DD-r²SCAN is a dielectric-dependent global hybrid on r²SCAN, whose 24.3% of exact exchange is the inverse of r²SCAN's optical permittivity. G₀W₀ gives only the slope of the host's gap, on r²SCAN's orbitals and lattice and among 4×4×4 k-points, and warned that its gap or screening isn't converged. Each relaxed cell was searched for lower electronic states. A strained one starts from the unstrained structure and magnetic order, so another form may come lower under strain. Dipoles come from the stress less the perfect supercell's, averaged over the defect's own symmetry. Charged formation energies have Kumagai and Oba's correction, with r²SCAN's static permittivity and its slope in the strain. Their dipoles take the band edge's own slope, in place of the program's estimated offset.", "known_error": "Against measurements, and as a share of their mean size, HSE06 missed the volumes of 12 dopants in Si, Ge, GaAs and diamond by 20% on average, the pressure shifts of 16 levels in Si, Ge, GaAs and InP by 19%, and the traceless dipoles of 6 defects in Si and diamond by 26%, with every clear sign right. Most of those levels' shifts are largely the band's own. No other host was checked, and so no oxide or nitride.", "definitions": "Strain and stress are positive in tension. The conventional cell's a lies along x and its b in the plane of x and y, and tensors are listed as xx, yy, zz, yz, xz and xy. The elastic dipole is minus the formation energy's slope in the strain, with the atoms' chemical potentials fixed. The relaxation volume is that energy's slope in the pressure, where 1 Å³ is 6.24 meV/GPa. It's the crystal's change of volume at a fixed number of sites. An atom's listed neighbours are only its nearest, and may leave out bonds that are over about a tenth longer. A charged defect's values depend on where its electrons go, and have the Fermi level tied to the valence band's top unless they name the conduction band. Where a strain splits either edge, dipoles and slopes take its mean, while the series takes the highest valence state and the lowest conduction one. Under biaxial strain the crystal is a film on the named plane with a free face, and under uniaxial stress a bar along the named direction with free sides, both by linear elasticity. The values hold only for the printed form and its copies under the host's symmetry. Any form on an unlike site or along an unlike bond wasn't strained, though it can lie close in energy and have slopes of the other sign.", "notes": [], "host_crystal": {"space_group": "P4_2/mnm", "a_b_c_Å": {"HSE06": [4.755, 4.755, 3.188], "DD-r²SCAN": [4.721, 4.721, 3.172], "r²SCAN": [4.76, 4.76, 3.201]}, "volume_per_atom_Å3": {"HSE06": 12.01, "DD-r²SCAN": 11.78, "r²SCAN": 12.08}, "bulk_modulus_GPa": {"HSE06": 206, "DD-r²SCAN": 227, "r²SCAN": 203}, "elastic_constants_in_HSE06_GPa": {"C11": 259, "C12": 173, "C13": 155, "C33": 454, "C44": 101, "C66": 206}, "band_gap_eV": {"HSE06": 2.94, "DD-r²SCAN": 4.32, "r²SCAN": 1.78}, "gap_under_pressure_meV_per_GPa": {"HSE06": 55.0, "DD-r²SCAN": 53.7, "r²SCAN": 53.5, "G₀W₀": 69.0}, "dipole_to_add_per_unit_charge_for_the_conduction_band_in_HSE06_eV": [10.5, 10.5, 15.2, 0.0, 0.0, 0.0]}, "states": [{"charge": 1, "net_spin_μB": 0, "structure_in_HSE06": {"point_group_within_0.1_Å": "mmm", "in_words": "One Nb has 6 O at 1.98 to 2.00 Å, and lies on a site of Sn, which in the perfect crystal has 6 neighbours at a mean 2.06 Å.", "nearest_atoms_Å": ["Nb 0.00 0.00 0.00", "O -0.91 0.90 1.52", "O 0.91 -0.90 -1.52", "O 0.91 -0.90 1.52", "O -0.91 0.90 -1.52", "O 1.42 1.42 0.00", "O -1.42 -1.42 0.00"]}, "Bader_charges_and_volumes_in_HSE06": "Nb +3.02 e and 8.8 Å³; the perfect host's O -1.32 e and 13.1 Å³; the perfect host's Sn +2.64 e and 9.8 Å³", "elastic_dipole_eV": {"HSE06": [-3.0, -3.0, -4.2, 0.0, 0.0, -2.4], "DD-r²SCAN": [-2.8, -2.8, -3.7, 0.0, 0.0, -2.3], "r²SCAN": [-2.7, -2.7, -3.6, 0.0, 0.0, -2.2]}, "relaxation_volume_Å3": {"HSE06": -2.5, "DD-r²SCAN": -2.1, "r²SCAN": -2.3}, "relaxation_volume_with_the_Fermi_level_at_the_conduction_band_Å3": {"HSE06": 6.3, "DD-r²SCAN": 6.5, "r²SCAN": 6.3}, "slopes_of_the_formation_energy": {"meV_per_%_of_biaxial_strain": {"(0 0 1)": {"HSE06": 32, "DD-r²SCAN": 31, "r²SCAN": 29}}, "meV_per_%_of_strain_under_uniaxial_stress": {"[1 0 0]": {"HSE06": 7, "DD-r²SCAN": 6, "r²SCAN": 6}}}}], "agreement_of_the_methods": "Each of the defect's volumes and slopes has 3 methods. Of the 3 that aren't close to zero, they agree on every sign, and their range is a median 8% of the largest size.", "series_in_HSE06": {"hydrostatic_pressure": {"volume_change_%": [-1.5, 0.0, 1.5], "pressure_GPa": [3.22, 0.0, -2.96], "band_gap_eV": [3.117, 2.944, 2.778], "charge_+1": {"change_in_formation_energy_meV": [-48, 0, 47], "the_same_at_the_conduction_band_meV": [125, 0, -120], "mean_distance_from_Nb_to_its_6_nearest_O_Å": [1.984, 1.991, 1.998]}}, "biaxial_strain_on_(0 0 1)": {"strain_%": [-2.0, -1.0, 0.0, 1.0, 2.0], "stress_GPa": [-6.99, -3.38, 0.0, 3.14, 6.02], "volume_change_per_unit_strain": 1.32, "band_gap_eV": [3.184, 3.058, 2.944, 2.844, 2.76], "rise_of_the_valence_top_beyond_its_mean_slope_meV": [-8, -2, 0, -2, -9], "charge_+1": {"change_in_formation_energy_meV": [-73, -33, 0, 28, 48], "the_same_at_the_conduction_band_meV": [167, 80, 0, -73, -136], "mean_distance_from_Nb_to_its_6_nearest_O_Å": [1.981, 1.986, 1.991, 1.996, 2.001]}}, "uniaxial_stress_along_[1 0 0]": {"strain_%": [-1.0, 0.0, 1.0], "stress_GPa": [-1.34, 0.0, 1.36], "volume_change_per_unit_strain": 0.27, "band_gap_eV": [2.968, 2.944, 2.923], "charge_+1": {"change_in_formation_energy_meV": [-9, 0, 4], "the_same_at_the_conduction_band_meV": [15, 0, -17], "mean_distance_from_Nb_to_its_6_nearest_O_Å": [1.99, 1.991, 1.992]}}}, "run_times": ["HSE06 relaxation and search for lower states of the perfect supercell, in the DFT code (120 atoms): 27 s on one H200.", "HSE06 relaxation and search for lower states, in the DFT code (120 atoms): 37 s on one H100.", "HSE06 relaxations and searches for lower states under strain of the perfect supercell, in the DFT code, 2 runs (120 atoms): 42 to 43 s each on one H200.", "HSE06 relaxations and searches for lower states under strain of the perfect supercell, in the DFT code (120 atoms): 67 s on one H100.", "HSE06 relaxations and searches for lower states under strain, in the DFT code (120 atoms): 157 s on one H100.", "DD-r²SCAN relaxation and search for lower states of the perfect supercell, in the DFT code (120 atoms): 31 s on one H200.", "DD-r²SCAN relaxation and search for lower states, in the DFT code (120 atoms): 34 s on one H100.", "r²SCAN relaxation and search for lower states of the perfect supercell, in the DFT code (120 atoms): 69 s on 8 vCPUs (AMD EPYC).", "r²SCAN relaxation and search for lower states, in the DFT code (120 atoms): 160 s on 8 vCPUs (AMD EPYC 9755)."]}